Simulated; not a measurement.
{"formula": "Fr2Al2As2O7", "space_group": "Imm2", "property": "band gap", "method": {"name": "HSE06, without phonons or spin–orbit coupling, but for the values that name the coupling", "program": "dft", "known_error": "In our tests on crystals other than halides to which it gave 4 to 6 eV, HSE06 missed 14 measured band gaps by 0.4 eV on average, nearly always too narrow, and 28 edges of absorption by as much, either way."}, "notes": ["HSE06's band edges were sought on its k-mesh, at points where the ground state's bands lie at or near their edges, and where its own levels pointed to a narrower gap. So a place that symmetry doesn't fix is usually taken from those bands, and is only rough.", "The change that spin–orbit coupling makes to the gap is from HSE06 made self-consistent with it.", "Coordinates of k are in the reciprocal axes of the conventional cell.", "The remaining notes are on the crystal's structure and ground state.", "Nearly all the compounds of Fr from which the hull is built are copies of like elements' compounds, so a missing competing phase is likelier than usual."], "values": {"band_gap_eV": 4.76, "gap_type": "indirect", "valence_top_at": "zone-boundary point k = (0.5, 0, 0.5)", "conduction_bottom_at": "near k = (0, 0, 0.73)", "least_direct_gap_eV": 4.82, "least_direct_gap_at": "near k = (0, 0, 0.76)", "band_gap_with_spin_orbit_eV": 4.75, "least_direct_gap_with_spin_orbit_eV": 4.81}, "structure": {"cell": {"a": 5.505, "b": 10.212, "c": 8.923}, "sites": [["Fr", "2a", 0, 0, 0], ["Fr", "2b", 0, 0.5, 0.1423], ["Al", "4d", 0, 0.161, 0.4071], ["As", "4d", 0, 0.301, 0.7262], ["O", "2a", 0, 0, 0.3496], ["O", "4d", 0, 0.1648, 0.6054], ["O", "8e", 0.2429, 0.251, 0.8428]], "relaxed_in": "r²SCAN", "starting_structure": "a guess, made by putting other elements into another crystal's structure, with its cell estimated from like compounds, by learned potentials and a fit to DFT's volumes"}, "ground_state": {"method": "r²SCAN", "program": "dft", "energy_above_hull_meV_per_atom": 0, "band_gap_eV": 4.0, "band_gap_with_spin_orbit_eV": 4.0, "magnetic_order": "none"}, "run_times": {"this_property": ["HSE06 single point with band energies, 2 runs (13 atoms): 25 s (32 k-points, bands at 3 k-points) and 26 s (3×3×3 k-mesh, bands at 4 k-points) on 16 vCPUs (Intel Xeon).", "HSE06+SOC single point with band energies (13 atoms, 3×3×3 k-mesh, bands at 4 k-points): 20 min on 32 vCPUs (Intel Xeon).", "Together these used 11 vCPU-hours."]}}